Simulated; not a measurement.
{"material": "P4/nmm LaOF(001) on Pnma LaAsTe(001)", "family": "junctions of semiconductors and insulators", "design": {"substrate": "LaAsTe", "film": "LaOF", "fit": 1}, "method": "One abrupt interface between two stoichiometric slabs in vacuum, at 0 K, with the film strained to the substrate. Indices are on the axes of each space group's standard setting. Each crystal was relaxed beforehand in r²SCAN+rVV10 in VASP. The learned potential PET-MAD ranked its faces and endings, and with D3 chose the arrangement, and but for magnetic metals and some other magnets set the film's thinning and inner displacements and each slab's far face, which DFT holds as they are. r²SCAN+rVV10 in our DFT code (PAW, 480 eV, dipole correction) relaxed up to 6 Å on each side of the interface, and the same atoms of each slab alone, for up to three pairs of endings. The values are those of the pair with the highest work of separation less the cost of its two cuts, which is the potential's less what the bare slabs gain in DFT. Band edges are those of the unstrained bulk crystals in HSE06, plus any spin–orbit shift from r²SCAN in VASP, lined up by the atoms' potentials in each slab's middle, and followed to the interface along any field there.", "check_against_measurements": {"summary": "The valence offsets were compared with published measurements on 103 pairs, whatever face was measured, and the conduction offsets on 40, many of them derived from measured gaps. They were 0.91 and 0.93 eV off (root mean square). Half of the valence offsets were within 0.38 eV, but 19 missed by over 1 eV, and the worst by 3.9 eV. Sorted afterwards, those with a face that is said to be made neutral by a partly filled plane, or with a warning of a field, did no better than predicting no change, and those with a gap of over 6 eV were about 1.2 eV off. The work and the dipole are unchecked. About a fifth of the library was added after this comparison: most of its magnets, ordered alloys and semimetals, every crystal of over 24 atoms, and those with Pr, Nd or a noble gas.", "properties": {"valence offset": {"bar": "missed, with a mean error in a change of 0.92 eV, against a bar of 0.35 and 1.76 for predicting no change", "least_change_taken_as_resolved": "0.95 eV"}, "conduction offset": {"bar": "missed, with a mean error in a change of 0.70 eV, against a bar of 0.35 and 1.42 for predicting no change", "least_change_taken_as_resolved": "0.95 eV"}}}, "warnings": ["Spin–orbit coupling may close or invert LaAsTe's gap, which these edges don't allow for, so they may be out by a few tenths of an eV.", "Nothing tests how far the two crystals would react in time, or whether this interface could be grown. Other faces, endings or oxygen contents can give very different values."], "caution": "Some of these results are doubtful; see the notes after them.", "substrate": {"formula": "LaAsTe", "space_group": "Pnma", "lattice_lengths_A": [7.898, 4.183, 10.36], "face": "(001)", "cells_in_the_ending": 1, "outer_planes_before_relaxing": "LaTe, As at 1.2 Å, As at 2.0 Å", "on_the_relaxed_bare_face": "each element's outermost atom lies at a depth of 0.0 Å for Te, 0.5 Å for La and 1.2 Å for As", "hse06_gap_eV": 0.46, "r2scan_rvv10_gap_without_spin_orbit_coupling_eV": 0.27, "spin_orbit_coupling_included": true, "bare_ionisation_energy_eV": 4.17, "bare_electron_affinity_eV": 3.72}, "film": {"formula": "LaOF", "space_group": "P4/nmm", "lattice_lengths_A": [4.059, 4.059, 5.797], "face": "(001)", "cells_in_the_ending": 1, "outer_planes_before_relaxing": "F, La at 1.6 Å, O₂ at 2.9 Å (the cut goes through a plane of F₂, and leaves it partly filled, with F)", "on_the_relaxed_bare_face": "each element's outermost atom lies at a depth of 0.0 Å for F, 1.4 Å for La and 2.5 Å for O", "note": "The lattice lengths are the unstrained crystal's, and the bare levels the strained film's.", "hse06_gap_eV": 6.39, "r2scan_rvv10_gap_without_spin_orbit_coupling_eV": 5.02, "spin_orbit_coupling_included": true, "bare_ionisation_energy_eV": 7.73, "bare_electron_affinity_eV": 1.34}, "fit": "2 cells of LaOF(001) on 1 of LaAsTe(001), with [100] along [010], in 33.0 Å² and 78 atoms; the film is strained by +3.1% and −2.7% in the plane and +0.1% along its normal", "values": {"valence_offset_eV": -3.6, "conduction_offset_eV": 2.34, "work_of_separation_J_per_m2": 1.25, "shortest_distance_across_A": 2.34, "interface_dipole_eV": -0.04, "alignment": "straddling (type I), with the lower conduction edge in LaAsTe and the higher valence edge in LaAsTe"}, "standard_errors": {}, "definitions": {"valence_offset_eV": "The film's valence edge less the substrate's.", "conduction_offset_eV": "The film's conduction edge less the substrate's.", "work_of_separation_J_per_m2": "The energy to part the interface into two relaxed slabs, with the film still strained.", "shortest_distance_across_A": "The shortest distance between an atom of the substrate and one of the film.", "interface_dipole_eV": "How far joining raises the film's levels against the substrate's, from where a common vacuum level puts them."}, "search": ["the learned potential PET-MAD, with D3's dispersion, relaxed 32 placings, and has a work of separation of 1.31 J/m² for this one", "LaAsTe ends, before relaxing and in one cell of its face, in LaTe, As at 1.2 Å, As at 2.0 Å", "LaOF ends, before relaxing and in one cell of its face, in F, La at 1.6 Å, O₂ at 2.9 Å (the cut goes through a plane of F₂, and leaves it partly filled, with F)"], "other_endings": [], "bonding": "shortest distance across 2.34 Å (F–La, the film's atom first); contacts within 1.17 times their covalent radii and 0.7 Å of both atoms' shortest: F–La 9.1 per nm² at 2.34–2.58 Å, La–Te 6.1 per nm² at 3.22–3.72 Å", "structure": {"cell_A": [[4.183, 0.0, 0.0], [0.0, 7.898, 0.0], [0.0, 0.0, 61.44]], "symbols": "La Te As As Te La La Te As As Te La La Te As As Te La La Te As As Te La La Te As As Te La F La O O La F F La O O La F F La O O La F F La O O La F F La O O La F F La O O La F F La O O La F F La O O La F", "substrate_atoms": 30, "positions_from_the_learned_potential_A": [[3.15, 5.45, 7.09], [1.05, 3.26, 6.51], [3.14, 0.6, 7.73], [1.05, 7.23, 8.64], [3.14, 4.53, 10.04], [1.05, 2.13, 9.79], [1.05, 6.13, 11.85], [3.14, 0.73, 11.91], [1.05, 3.25, 13.07], [3.14, 4.65, 13.87], [1.05, 7.17, 15.03], [3.14, 1.76, 15.08], [3.14, 5.71, 17.03], [1.05, 3.22, 17.09], [3.14, 0.7, 18.25], [1.05, 7.2, 19.05], [3.14, 4.68, 20.21], [1.05, 2.18, 20.26], [1.05, 6.13, 22.21], [3.14, 0.73, 22.27], [1.05, 3.25, 23.43], [3.14, 4.65, 24.23], [1.05, 7.17, 25.39], [3.14, 1.76, 25.44], [3.14, 5.74, 27.47], [1.04, 3.3, 27.38], [3.13, 0.66, 28.52], [1.04, 7.27, 29.45], [3.13, 4.86, 30.82], [1.05, 2.23, 30.47], [1.09, 3.55, 54.93], [1.06, 1.58, 53.54], [1.06, 3.56, 52.13], [3.15, 1.58, 52.44], [3.14, 3.56, 51.03], [1.06, 3.56, 49.38], [3.15, 1.58, 49.35], [1.06, 1.58, 47.72], [1.06, 3.56, 46.43], [3.15, 1.58, 46.5], [3.15, 3.56, 45.21], [1.06, 3.56, 43.58], [3.15, 1.58, 43.55], [1.06, 1.58, 41.92], [1.06, 3.56, 40.63], [3.15, 1.58, 40.7], [3.15, 3.56, 39.41], [1.06, 3.56, 37.78], [3.15, 1.58, 37.75], [1.06, 1.55, 36.13], [1.06, 3.58, 34.99], [3.16, 1.49, 34.95], [3.15, 3.47, 33.73], [1.05, 2.24, 32.81], [1.09, 7.5, 54.93], [1.06, 5.52, 53.54], [1.06, 7.51, 52.13], [3.15, 5.53, 52.44], [3.14, 7.5, 51.03], [1.06, 7.5, 49.38], [3.15, 5.53, 49.35], [1.06, 5.53, 47.72], [1.06, 7.5, 46.43], [3.15, 5.53, 46.5], [3.15, 7.5, 45.21], [1.06, 7.5, 43.58], [3.15, 5.53, 43.55], [1.06, 5.53, 41.92], [1.06, 7.5, 40.63], [3.15, 5.53, 40.7], [3.15, 7.5, 39.41], [1.06, 7.5, 37.78], [3.15, 5.53, 37.75], [1.06, 5.55, 36.11], [1.07, 7.5, 34.65], [3.16, 5.55, 34.84], [3.15, 7.52, 33.55], [3.15, 1.37, 31.67]], "relaxed_positions_A": [[3.15, 5.45, 7.09], [1.05, 3.26, 6.51], [3.14, 0.6, 7.73], [1.05, 7.23, 8.64], [3.14, 4.53, 10.04], [1.05, 2.13, 9.79], [1.05, 6.13, 11.85], [3.14, 0.73, 11.91], [1.05, 3.25, 13.07], [3.14, 4.65, 13.87], [1.05, 7.17, 15.03], [3.14, 1.76, 15.08], [3.14, 5.71, 17.03], [1.05, 3.22, 17.09], [3.14, 0.7, 18.25], [1.05, 7.2, 19.05], [3.14, 4.68, 20.21], [1.05, 2.18, 20.26], [1.05, 6.13, 22.21], [3.14, 0.73, 22.27], [1.05, 3.25, 23.43], [3.14, 4.65, 24.23], [1.05, 7.17, 25.39], [3.14, 1.76, 25.44], [3.14, 5.74, 27.44], [1.05, 3.31, 27.39], [3.14, 0.68, 28.53], [1.05, 7.22, 29.48], [3.14, 4.88, 30.82], [1.05, 2.23, 30.46], [1.08, 3.53, 54.91], [1.05, 1.55, 53.52], [1.06, 3.53, 52.1], [3.15, 1.56, 52.41], [3.14, 3.53, 51.0], [1.06, 3.53, 49.35], [3.15, 1.56, 49.33], [1.06, 1.56, 47.69], [1.06, 3.53, 46.4], [3.15, 1.56, 46.47], [3.15, 3.53, 45.18], [1.06, 3.53, 43.55], [3.15, 1.56, 43.53], [1.06, 1.56, 41.89], [1.06, 3.53, 40.6], [3.15, 1.56, 40.67], [3.15, 3.53, 39.38], [1.06, 3.53, 37.75], [3.15, 1.56, 37.73], [1.06, 1.52, 36.1], [1.06, 3.55, 34.98], [3.15, 1.45, 34.93], [3.15, 3.44, 33.7], [1.05, 2.28, 32.79], [1.08, 7.48, 54.91], [1.05, 5.5, 53.52], [1.06, 7.48, 52.1], [3.15, 5.51, 52.41], [3.14, 7.48, 51.0], [1.06, 7.48, 49.35], [3.15, 5.51, 49.33], [1.06, 5.51, 47.69], [1.06, 7.48, 46.4], [3.15, 5.51, 46.47], [3.15, 7.48, 45.18], [1.06, 7.48, 43.55], [3.15, 5.51, 43.53], [1.06, 5.51, 41.89], [1.06, 7.48, 40.6], [3.15, 5.51, 40.67], [3.15, 7.48, 39.38], [1.06, 7.48, 37.75], [3.15, 5.51, 37.73], [1.06, 5.53, 36.07], [1.06, 7.46, 34.59], [3.15, 5.53, 34.82], [3.15, 7.48, 33.48], [3.14, 1.39, 31.7]], "largest_force_eV_per_A": 0.007}, "notes_on_the_results": {"warnings": ["LaOF's bare levels, and so the dipole, are those of its partly filled plane, and may be far from a real surface's. So may the line-up, where the crystals hardly bond.", "The joined cell has rearranged, moving an atom of F in LaOF by 3.8 Å, and another search could end elsewhere."]}, "run_times": ["structure search with the learned potential PET-MAD and D3 (78 atoms): 165 s on 16 vCPUs (AMD EPYC).", "r²SCAN+rVV10 potentials and edges of a bulk crystal in our DFT code, 2 runs (6 to 12 atoms): 4 to 10 s each on 16 vCPUs (AMD EPYC, Intel Xeon).", "HSE06 band edges of a bulk crystal in our DFT code, 2 runs (6 to 12 atoms): 8 to 24 s each on 16 vCPUs (AMD EPYC).", "r²SCAN+rVV10 relaxation of a slab in our DFT code, 3 runs (30 to 78 atoms): 43 to 361 s each on 16 vCPUs (Intel Xeon).", "r²SCAN+rVV10 single point of a slab in our DFT code, 3 runs (30 to 78 atoms): 31 to 167 s each on 16 vCPUs (AMD EPYC, Intel Xeon)."]}